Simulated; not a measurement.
{"reaction": "SiH(N(CH3)2)(OH)2 + H2O → Si(N(CH3)2)(OH)3 + H2", "what": "Protolysis in the gas: the OH of H2O takes the place of H on Si, and that leaves with its H.", "about": "One reaction of two uncharged molecules in the gas. The first is a precursor for atomic layer or chemical vapour deposition, a fragment of one or the product of its earlier exchanges, and the other a co-reactant, etchant, by-product or radical that it may meet. Such reactions run where doses overlap, and are only analogues of those on a surface. The reaction was listed by rule, so the same pair may react faster in another way, and its molecules may never have been made. Each is taken as a monomer, though some, such as BH3 and many of Al's, dimerise. Formulas show which atoms are joined, and no multiple bonds.", "method": {"program": "PySCF 2.15.1, in Gaussian basis sets with density fitting. Elements beyond Kr have scalar-relativistic core potentials, and lighter ones no relativity.", "search": "The learned potential OrbMol-v2 searched each molecule's shapes, conformers and spins. It sought the path from random guesses with the bonds half made, and by drawing the free molecules together, and followed each saddle down on both sides. Isomers of one complex are taken to interconvert freely.", "structures": "The lowest few forms of each molecule and the lowest path's saddles were relaxed in ωB97X-D3(BJ), in def2-TZVP with def2-SVP on C and H. So were that path's intermediates, and the reactants' complex and the deepest one where the potential binds them by over 34 kJ/mol, in one whole spin. That functional also gave the harmonic vibrations (by finite differences), the dipoles, the Mayer bond orders and the Hirshfeld charges, whose free atoms are spherical, spin-restricted Hartree–Fock ones.", "energies": "Single points on those structures in def2-TZVPD, with no counterpoise correction. ωB97M-V is the main method, and each molecule has the spin that is lowest in it. Open shells are unrestricted, and so is a singlet saddle, pair's complex or molecule with a partly filled d shell, where ωB97X-D3(BJ) finds that lower. Those states were tested for stability only in that functional, from which the others start. The d⁰ molecules of Cr, Ru and Os were tested too, unless a doubt says otherwise, but are taken as open shells only where all four functionals prefer that by 8 kJ/mol or more, since exact exchange favours it. Other singlet molecules are restricted and untested. r²SCAN has no exact exchange, and usually puts barriers too low. Spin–orbit coupling is left out, but for the levels of free O, OH and halogen atoms, which are from separate first-order PBE0 runs in our DFT code.", "CCSD(T)": "On restricted Hartree–Fock orbitals with a frozen core, in def2-TZVPP, plus MP2's change on going to def2-QZVPP. It isn't extrapolated to a complete basis. Transition metals' outer s and p shells, and the d shells of Ga to Br and In to I, are correlated in these valence bases with no counterpoise correction, which overbinds their saddles and complexes (by up to 26 kJ/mol, or 39%, in a few tests in MP2).", "thermal_terms": "Ideal gases at 1 bar, of rigid rotors with unscaled harmonic vibrations, each in one conformer. The entropy of modes under about 100 cm⁻¹ is damped by Grimme's formula. All the methods share these terms.", "rates": "Transition-state theory from the free reactants over each saddle, with Eckart's tunnelling. That is in series with their meeting, as hard spheres 5 Å across, and with the products' parting, by detailed balance with such a meeting (or for a single product, with its falling apart at kT/h). They're forward rates, in the limit of high pressure, with any complex in a steady state. An error of 10 kJ/mol changes one eightfold at 300 °C. The shared entropies' error can be tenfold too, and isn't in the spread."}, "known_errors": ["Against measurements on small molecules, ωB97M-V missed three of our five marks. Its reaction enthalpies are off by 7 kJ/mol on average (8%) in 27 cases with no transition metal, which passed, and by 20 (24%) in 14 with one, which missed. Its 16 rates of abstraction are off threefold on average, which passed. Its 12 other rates are off twentyfold, and their changes between like cases by 106%, which missed. The worst are its only two of transition metals: Ti(NMe2)4 with NH3 is ten million times too slow, for no known reason, and Fe(CO)4 with H2, which changes spin, 20,000 times too fast. Its 20 activation energies are off by 7 kJ/mol (42%), which missed. In that order CCSD(T), which lacks that Ti case, is off by 6%, 16%, elevenfold, eightfold and 21%. Four more cases have no calculated rate. Nearly all the rates are of silanes and germanes, and none is of Mo, W, Ru, Rh or Ir, nor of an exchange between centres, a silylation, an addition to an oxo or a transfer of O.", "In 47 random cases with a rate, most of them small, a separate search from other random starts gave one over ten times higher in 1 (2%), by 300,000 times, and over ten times lower in 2.", "DFT refines only the potential's lowest saddle for a stage, unless that fails. "], "molecules": {"SiH(N(CH3)2)(OH)2": {"spin": "singlet", "reacting_bonds": ["Si–H 1.48 Å, order 0.94"], "charges_e": ["Si +0.47"], "dipole_D": 1.52, "symmetry_number": 1}, "H2O": {"spin": "singlet", "reacting_bonds": ["H–O 0.96 Å, order 1.00"], "dipole_D": 2.05, "symmetry_number": 2}, "Si(N(CH3)2)(OH)3": {"spin": "singlet", "reacting_bonds": ["Si–O 1.64 Å, order 1.25"], "charges_e": ["Si +0.54"], "dipole_D": 0.92, "symmetry_number": 1}, "H2": {"spin": "singlet", "reacting_bonds": ["H–H 0.76 Å, order 1.00"], "dipole_D": 0.0, "symmetry_number": 2}}, "reaction_enthalpy_at_298_K_kJ_mol": {"ωB97M-V": -109.3, "PW6B95-D3(BJ)": -107.9, "PBE0-D3(BJ)": -101.5, "r²SCAN-D4": -114.4, "CCSD(T)": -108.5, "range": "12.9 kJ/mol, 12% of their mean size", "signs": "agree"}, "of_which_zero_point_kJ_mol": -13.4, "reaction_entropy_at_298_K_J_mol_K": -35.0, "ωB97M-V_reaction_free_energy_at_1_bar_kJ_mol": {"100 °C": -96.3, "200 °C": -93.2, "300 °C": -90.5, "400 °C": -88.0}, "paths": [{"whole_spin": "singlet", "tries": 224, "path": "The lowest found. A lower one may exist.", "stages": [{"saddle_between": "the reactants' complex and the products' complex, by descents on the potential, whose saddle is like this one", "imaginary_mode_cm-1": "1126i", "enthalpy_over_the_free_reactants_at_298_K_kJ_mol": {"ωB97M-V": 118.2, "PW6B95-D3(BJ)": 118.4, "PBE0-D3(BJ)": 112.0, "r²SCAN-D4": 105.6, "CCSD(T)": 128.9, "range": "23.3 kJ/mol, 20% of their mean size", "signs": "agree"}, "of_which_zero_point_kJ_mol": 1.5, "entropy_at_298_K_J_mol_K": -169.4, "parting": ["Si–H 1.79 Å, order 0.51", "H–O 1.12 Å, order 0.55"], "forming": ["Si–O 1.85 Å, order 0.70", "H–H 1.16 Å, order 0.36"], "other_bonds_between_the_two": ["Si–H 1.91 Å, order 0.15"], "charge_on_the_first_reactants_atoms_e": -0.12, "structure_Å": "C 0.00 0.00 0.00; H 0.38 0.44 -0.94; H 0.60 0.39 0.83; H 0.14 -1.10 -0.06; N -1.41 0.33 0.19; C -2.22 -0.13 -0.92; H -3.27 0.14 -0.77; H -2.15 -1.23 -1.03; H -1.88 0.32 -1.87; Si -2.00 1.09 1.60; H -3.57 1.38 0.79; O -0.63 1.36 2.52; H -0.56 0.76 3.27; O -2.87 0.32 2.79; H -3.75 0.06 2.52; O -2.28 2.91 1.44; H -2.27 3.39 2.28; H -3.23 2.45 1.07"}], "lowest_complexes_found": [{"what": "the reactants' complex", "enthalpy_over_the_free_reactants_at_298_K_kJ_mol": {"ωB97M-V": -29.4, "PW6B95-D3(BJ)": -27.0, "PBE0-D3(BJ)": -30.7, "r²SCAN-D4": -31.6, "range": "4.6 kJ/mol, 16% of their mean size", "signs": "agree"}, "entropy_at_298_K_J_mol_K": -134.7, "parting": ["Si–H 1.48 Å, order 0.95", "H–O 0.97 Å, order 0.97"], "forming": ["Si–O 3.51 Å, order 0.03", "H–H 3.93 Å, order 0.00"], "charge_on_the_first_reactants_atoms_e": -0.02}]}], "rates": {"°C": [100, 200, 300, 400], "log10_rate_constant_cm3_per_molecule_and_s": {"ωB97M-V": [-31.4, -27.9, -25.5, -23.9], "PW6B95-D3(BJ)": [-31.4, -27.9, -25.6, -23.9], "PBE0-D3(BJ)": [-30.5, -27.2, -25.0, -23.4], "r²SCAN-D4": [-29.6, -26.5, -24.4, -22.9], "CCSD(T)": [-32.9, -29.1, -26.5, -24.7], "range": [3.3, 2.6, 2.1, 1.8]}, "ωB97M-V_log10_chance_per_collision": [-22.2, -18.7, -16.4, -14.7], "ωB97M-V_limited_at_300_°C_by": "a saddle", "ωB97M-V_tunnelling_factor_at_the_highest_saddle": [2.5, 1.7, 1.4, 1.3]}, "run_times": ["search over shapes, conformers and spins, with the learned potential OrbMol-v2, 4 runs (2 to 16 atoms): 12 to 55 s each on 4 vCPUs (AMD EPYC, Intel Xeon).", "ωB97X-D3(BJ) relaxations and vibrations, and single points in four functionals, in PySCF, 2 runs (15 to 16 atoms): 524 to 650 s each on 8 vCPUs (Intel Xeon).", "ωB97X-D3(BJ) relaxations and vibrations, and single points in four functionals, in PySCF, 2 runs (2 to 3 atoms): 8 to 18 s each on 4 vCPUs (AMD EPYC).", "search for a reaction's path, with the learned potential OrbMol-v2, 2 runs (18 atoms): 509 to 587 s each on 16 vCPUs (AMD EPYC).", "ωB97X-D3(BJ) saddle search and vibrations, and single points in four functionals, in PySCF (18 atoms): 642 s on 8 vCPUs (AMD EPYC).", "ωB97X-D3(BJ) relaxation of a complex, its vibrations, and single points in four functionals, in PySCF (18 atoms): 1,124 s on 8 vCPUs (Intel Xeon).", "CCSD(T) in a triple-zeta basis, and MP2 in that and a quadruple-zeta one, in PySCF, 3 runs (15 to 18 atoms): 1,077 to 1,987 s each on 16 vCPUs (AMD EPYC).", "CCSD(T) in a triple-zeta basis, and MP2 in that and a quadruple-zeta one, in PySCF, 2 runs (2 to 3 atoms): 4 to 5 s each on 4 vCPUs (AMD EPYC)."]}